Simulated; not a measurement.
{"series": "Fe clusters on bare ZrN(100)", "what_changes": "the number of atoms", "about": "These values are gathered from the members' own records, and the series may have further members that aren't given here. A pair of members is compared in the methods that have both. The methods disagree on it if two put it in opposite orders, each by more than any stated margin, and it's otherwise too close to tell if one is within that margin. Signs are counted likewise. A percentage is null where the mean size is within the margin. Agreement between methods doesn't show that they're right.", "quantities": [{"quantity": "binding of the last atom, against a lone adatom, in eV", "methods_and_checks": ["Slab DFT in our DFT code, on the lowest flat and heaped clusters that a search with learned potentials and DFT found. Each semilocal method relaxed those, and any hybrid's or VASP's values are single points. A positive binding is a gain. One that breaks or much stretches a bond of the slab counts as reacted, and is used only where no other was found, or where most clusters react. A cluster is heaped if an atom sits on top of others, or stands over 1.2 Å above one and clearly further from the slab, so an upright one counts. Any other is called flat, and can be tilted, puckered or even three-dimensional. Either may be a saddle. This method missed our own marks against measurements. In r²SCAN+rVV10, dimers' binding on metals had a median error of 47% (0.09 eV; always guessing the measured median gives 34%), too strong in 6 of 14, with the right sign in 10 of 11 changes over 0.1 eV. Lone atoms' binding, nearly all on metals, had a median error of 26% (0.53 eV; always guessing the measured median gives 15%), too strong in 21 of 26, with the right sign in 48 of 62 changes over 0.1 eV. Whether the flat cluster of six is the lower gave the observed wetting in 50 of 59 pairs, and wrongly said 'wets' in 9 and 'does not wet' in 0, while guessing that metals alone are wetted gets 50. No nitride, silica or passivated face was among these. The search can miss a form's lowest cluster, and the slab, its mesh or a sheet's cell can be too small. A search of twice the effort from another seed, on 25 random pairs whose surface mostly stays intact, ended over 0.1 eV lower for 8 of 129 structures and as much higher for 1 (by at most 1.2 eV, or 11% of that one's binding against free atoms). It found 6 forms that the first hadn't, and missed 3. With a denser mesh (and a metal one layer thicker) or a wider sheet, the binding per atom of 12 clusters of four against free atoms moved by at most 0.09 eV (2%). Heaped less flat moved by at most 0.11 eV (10% of its mean size), but for one case whose new search missed the lowest heap, by 2.0 eV."], "members": [{"member": "2 atoms", "r²SCAN+rVV10": 0.13, "RPBE": 0.67}, {"member": "3 atoms", "r²SCAN+rVV10": 0.45, "RPBE": 0.56}, {"member": "4 atoms", "r²SCAN+rVV10": 1.19, "RPBE": 1.17}, {"member": "5 atoms", "note": "Its flat form's atoms differ in height by 1.1 Å, so that form isn't a level layer.", "r²SCAN+rVV10": 0.96, "RPBE": 1.44}, {"member": "6 atoms", "note": "Its flat form's atoms differ in height by 1.1 Å, so that form isn't a level layer.", "r²SCAN+rVV10": 0.76, "RPBE": 1.09}], "agreement": {"margin": 0.05, "RPBE against r²SCAN+rVV10": {"on_each_member's_sign": {"agree": 5, "disagree": 0}, "on_each_pair's_order": {"agree": 8, "disagree": 2}, "mean_difference": 0.288, "mean_absolute_difference_as_percent_of_the_mean_size": 42.4, "mean_absolute_difference_in_changes_between_members_as_percent_of_their_mean_size": 56.7}}}, {"quantity": "energy per atom over the bulk metal, in eV", "methods_and_checks": ["Slab DFT in our DFT code, on the lowest flat and heaped clusters that a search with learned potentials and DFT found. Each semilocal method relaxed those, and any hybrid's or VASP's values are single points. A positive binding is a gain. One that breaks or much stretches a bond of the slab counts as reacted, and is used only where no other was found, or where most clusters react. A cluster is heaped if an atom sits on top of others, or stands over 1.2 Å above one and clearly further from the slab, so an upright one counts. Any other is called flat, and can be tilted, puckered or even three-dimensional. Either may be a saddle. This method missed our own marks against measurements. In r²SCAN+rVV10, dimers' binding on metals had a median error of 47% (0.09 eV; always guessing the measured median gives 34%), too strong in 6 of 14, with the right sign in 10 of 11 changes over 0.1 eV. Lone atoms' binding, nearly all on metals, had a median error of 26% (0.53 eV; always guessing the measured median gives 15%), too strong in 21 of 26, with the right sign in 48 of 62 changes over 0.1 eV. Whether the flat cluster of six is the lower gave the observed wetting in 50 of 59 pairs, and wrongly said 'wets' in 9 and 'does not wet' in 0, while guessing that metals alone are wetted gets 50. No nitride, silica or passivated face was among these. The search can miss a form's lowest cluster, and the slab, its mesh or a sheet's cell can be too small. A search of twice the effort from another seed, on 25 random pairs whose surface mostly stays intact, ended over 0.1 eV lower for 8 of 129 structures and as much higher for 1 (by at most 1.2 eV, or 11% of that one's binding against free atoms). It found 6 forms that the first hadn't, and missed 3. With a denser mesh (and a metal one layer thicker) or a wider sheet, the binding per atom of 12 clusters of four against free atoms moved by at most 0.09 eV (2%). Heaped less flat moved by at most 0.11 eV (10% of its mean size), but for one case whose new search missed the lowest heap, by 2.0 eV."], "members": [{"member": "2 atoms", "r²SCAN+rVV10": 1.7, "RPBE": 1.59}, {"member": "3 atoms", "r²SCAN+rVV10": 1.57, "RPBE": 1.51}, {"member": "4 atoms", "r²SCAN+rVV10": 1.32, "RPBE": 1.32}, {"member": "5 atoms", "note": "Its flat form's atoms differ in height by 1.1 Å, so that form isn't a level layer.", "r²SCAN+rVV10": 1.22, "RPBE": 1.15}, {"member": "6 atoms", "note": "Its flat form's atoms differ in height by 1.1 Å, so that form isn't a level layer.", "r²SCAN+rVV10": 1.18, "RPBE": 1.1}], "agreement": {"margin": 0.04, "RPBE against r²SCAN+rVV10": {"on_each_member's_sign": {"agree": 5, "disagree": 0}, "on_each_pair's_order": {"agree": 9, "disagree": 0, "too_close_to_tell": 1}, "mean_difference": -0.064, "mean_absolute_difference_as_percent_of_the_mean_size": 4.6, "mean_absolute_difference_in_changes_between_members_as_percent_of_their_mean_size": 17.3}}}, {"quantity": "heaped less flat, for the whole cluster (positive if flat is lower), in eV", "methods_and_checks": ["Slab DFT in our DFT code, on the lowest flat and heaped clusters that a search with learned potentials and DFT found. Each semilocal method relaxed those, and any hybrid's or VASP's values are single points. A positive binding is a gain. One that breaks or much stretches a bond of the slab counts as reacted, and is used only where no other was found, or where most clusters react. A cluster is heaped if an atom sits on top of others, or stands over 1.2 Å above one and clearly further from the slab, so an upright one counts. Any other is called flat, and can be tilted, puckered or even three-dimensional. Either may be a saddle. This method missed our own marks against measurements. In r²SCAN+rVV10, dimers' binding on metals had a median error of 47% (0.09 eV; always guessing the measured median gives 34%), too strong in 6 of 14, with the right sign in 10 of 11 changes over 0.1 eV. Lone atoms' binding, nearly all on metals, had a median error of 26% (0.53 eV; always guessing the measured median gives 15%), too strong in 21 of 26, with the right sign in 48 of 62 changes over 0.1 eV. Whether the flat cluster of six is the lower gave the observed wetting in 50 of 59 pairs, and wrongly said 'wets' in 9 and 'does not wet' in 0, while guessing that metals alone are wetted gets 50. No nitride, silica or passivated face was among these. The search can miss a form's lowest cluster, and the slab, its mesh or a sheet's cell can be too small. A search of twice the effort from another seed, on 25 random pairs whose surface mostly stays intact, ended over 0.1 eV lower for 8 of 129 structures and as much higher for 1 (by at most 1.2 eV, or 11% of that one's binding against free atoms). It found 6 forms that the first hadn't, and missed 3. With a denser mesh (and a metal one layer thicker) or a wider sheet, the binding per atom of 12 clusters of four against free atoms moved by at most 0.09 eV (2%). Heaped less flat moved by at most 0.11 eV (10% of its mean size), but for one case whose new search missed the lowest heap, by 2.0 eV."], "members": [{"member": "4 atoms", "r²SCAN+rVV10": 0.84, "RPBE": 0.07}, {"member": "5 atoms", "note": "Its flat form's atoms differ in height by 1.1 Å, so that form isn't a level layer.", "r²SCAN+rVV10": -0.59}, {"member": "6 atoms", "note": "Its flat form's atoms differ in height by 1.1 Å, so that form isn't a level layer.", "r²SCAN+rVV10": -0.6, "RPBE": -0.53}], "agreement": {"margin": 0.05, "RPBE against r²SCAN+rVV10": {"on_each_member's_sign": {"agree": 2, "disagree": 0}, "on_each_pair's_order": {"agree": 1, "disagree": 0}, "mean_difference": -0.35, "mean_absolute_difference_as_percent_of_the_mean_size": 58.3, "mean_absolute_difference_in_changes_between_members_as_percent_of_their_mean_size": 58.3}}}]}